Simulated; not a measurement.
{"material": "P6₃/mmc MoS₂(0001) on P6₃mc ZnO(0001)A", "family": "junctions of semiconductors and insulators", "design": {"substrate": "ZnO", "film": "MoS2", "fit": 1}, "method": "One abrupt interface between two stoichiometric slabs in vacuum, at 0 K, with the film strained to the substrate. Indices are on the axes of each space group's standard setting. Each crystal was relaxed beforehand in r²SCAN+rVV10 in VASP. The learned potential PET-MAD ranked its faces and endings, and with D3 chose the arrangement, and but for magnetic metals and some other magnets set the film's thinning and inner displacements and each slab's far face, which DFT holds as they are. r²SCAN+rVV10 in our DFT code (PAW, 480 eV, dipole correction) relaxed up to 6 Å on each side of the interface, and the same atoms of each slab alone, for up to three pairs of endings. The values are those of the pair with the highest work of separation less the cost of its two cuts, which is the potential's less what the bare slabs gain in DFT. Band edges are those of the unstrained bulk crystals in HSE06, plus any spin–orbit shift from r²SCAN in VASP, lined up by the atoms' potentials in each slab's middle, and followed to the interface along any field there.", "check_against_measurements": {"summary": "The valence offsets were compared with published measurements on 103 pairs, whatever face was measured, and the conduction offsets on 40, many of them derived from measured gaps. They were 0.91 and 0.93 eV off (root mean square). Half of the valence offsets were within 0.38 eV, but 19 missed by over 1 eV, and the worst by 3.9 eV. Sorted afterwards, those with a face that is said to be made neutral by a partly filled plane, or with a warning of a field, did no better than predicting no change, and those with a gap of over 6 eV were about 1.2 eV off. The work and the dipole are unchecked. About a fifth of the library was added after this comparison: most of its magnets, ordered alloys and semimetals, every crystal of over 24 atoms, and those with Pr, Nd or a noble gas.", "properties": {"valence offset": {"bar": "missed, with a mean error in a change of 0.92 eV, against a bar of 0.35 and 1.76 for predicting no change", "least_change_taken_as_resolved": "0.95 eV"}, "conduction offset": {"bar": "missed, with a mean error in a change of 0.70 eV, against a bar of 0.35 and 1.42 for predicting no change", "least_change_taken_as_resolved": "0.95 eV"}}}, "warnings": ["Nothing tests how far the two crystals would react in time, or whether this interface could be grown. Other faces, endings or oxygen contents can give very different values."], "caution": "Some of these results are doubtful; see the notes after them.", "substrate": {"formula": "ZnO", "space_group": "P6_3mc", "lattice_lengths_A": [3.232, 3.232, 5.202], "face": "(0001)A", "cells_in_the_ending": 4, "outer_planes_before_relaxing": "Zn₃, O₄ at 0.6 Å, Zn₄ at 2.6 Å", "on_the_relaxed_bare_face": "each element's outermost atom lies at a depth of 0.0 Å for Zn and 0.2 Å for O", "hse06_gap_eV": 2.52, "r2scan_rvv10_gap_without_spin_orbit_coupling_eV": 1.19, "spin_orbit_coupling_included": true, "bare_ionisation_energy_eV": 6.13, "bare_electron_affinity_eV": 3.61}, "film": {"formula": "MoS2", "space_group": "P6_3/mmc", "lattice_lengths_A": [3.175, 3.175, 12.402], "face": "(0001)", "cells_in_the_ending": 1, "outer_planes_before_relaxing": "S, Mo at 1.6 Å", "on_the_relaxed_bare_face": "each element's outermost atom lies at a depth of 0.0 Å for S and 1.5 Å for Mo", "note": "The lattice lengths are the unstrained crystal's, and the bare levels the strained film's.", "hse06_gap_eV": 1.45, "r2scan_rvv10_gap_without_spin_orbit_coupling_eV": 1.01, "spin_orbit_coupling_included": true, "bare_ionisation_energy_eV": 5.82, "bare_electron_affinity_eV": 4.37}, "fit": "4 cells of MoS₂(0001) on 4 of ZnO(0001)A, with [2-1-10] along [11-20], in 36.2 Å² and 120 atoms; the film is strained by +1.8% and +1.8% in the plane and −0.4% along its normal", "values": {"valence_offset_eV": 0.03, "conduction_offset_eV": -1.05, "work_of_separation_J_per_m2": 0.63, "shortest_distance_across_A": 2.6, "interface_dipole_eV": -0.29, "alignment": "between types I and II, as the two valence edges are nearly level"}, "standard_errors": {"valence_offset_eV": 0.14, "conduction_offset_eV": 0.14, "interface_dipole_eV": 0.14}, "definitions": {"valence_offset_eV": "The film's valence edge less the substrate's.", "conduction_offset_eV": "The film's conduction edge less the substrate's.", "work_of_separation_J_per_m2": "The energy to part the interface into two relaxed slabs, with the film still strained.", "shortest_distance_across_A": "The shortest distance between an atom of the substrate and one of the film.", "interface_dipole_eV": "How far joining raises the film's levels against the substrate's, from where a common vacuum level puts them.", "standard_errors": "Rough allowances for tied endings, a field in a slab, charge in r²SCAN's bands or a semimetal's gap on the k-mesh. They aren't statistical, and leave out the method's own error."}, "search": ["the learned potential PET-MAD, with D3's dispersion, relaxed 32 placings of 2 pairs of endings, and has a work of separation of 0.67 J/m² for this one", "ZnO(0001)A is made neutral by a partly filled outer plane, and ends, before relaxing and in 4 cells of its face, in Zn₃, O₄ at 0.6 Å, Zn₄ at 2.6 Å", "MoS₂ ends, before relaxing and in one cell of its face, in S, Mo at 1.6 Å"], "other_endings": ["in the same DFT with ZnO ending in O, Zn₄ at 2.0 Å, O₄ at 2.6 Å, which ranks 0.37 J/m² behind: valence offset +1.85 eV, conduction offset +0.77 eV, dipole +0.25 eV and work of separation 0.29 J/m², with a bare ionisation energy of 7.42 eV for ZnO and S–O nearest across (its joined cell's furthest atom, of Mo, moved 1.99 Å; less sure, for a field in a slab, charge in r²SCAN's own bands, states deep in a bare slab's gap, a rearranged joined cell and a rearranged bare slab)"], "bonding": "shortest distance across 2.60 Å (S–Zn, the film's atom first); contacts within 1.17 times their covalent radii and 0.7 Å of both atoms' shortest: S–Zn 8.3 per nm² at 2.60 Å", "structure": {"cell_A": [[6.464, 0.0, 0.0], [-3.232, 5.598, 0.0], [0.0, 0.0, 60.48]], "symbols": "Zn O O O O Zn Zn Zn Zn O O O O Zn Zn Zn Zn O O O O Zn Zn Zn Zn O O O O Zn Zn Zn Zn O O O O Zn Zn Zn Zn O O O O Zn Zn Zn Zn O O O O Zn Zn Zn Zn O O O O Zn Zn Zn Zn O O O O Zn Zn Zn S Mo S S Mo S S Mo S S Mo S S Mo S S Mo S S Mo S S Mo S S Mo S S Mo S S Mo S S Mo S S Mo S S Mo S S Mo S S Mo S", "substrate_atoms": 72, "positions_from_the_learned_potential_A": [[-1.61, 2.81, 7.15], [4.85, 1.05, 7.98], [3.32, 3.68, 7.99], [1.62, 0.94, 8.07], [-0.09, 3.69, 7.99], [1.62, 4.67, 8.39], [3.12, 1.81, 8.76], [-1.62, 4.8, 8.76], [0.11, 1.8, 8.76], [1.62, 4.66, 10.46], [3.23, 1.87, 10.71], [-1.62, 4.66, 10.71], [-0.01, 1.87, 10.7], [4.85, 0.89, 11.25], [3.19, 3.75, 11.26], [1.61, 0.93, 11.3], [0.04, 3.75, 11.26], [4.85, 0.93, 13.24], [3.23, 3.73, 13.24], [1.62, 0.93, 13.24], [-0.0, 3.73, 13.24], [1.62, 4.66, 13.87], [3.23, 1.87, 13.87], [-1.62, 4.66, 13.87], [-0.0, 1.87, 13.87], [1.62, 4.66, 15.84], [3.23, 1.87, 15.84], [-1.62, 4.66, 15.84], [-0.0, 1.87, 15.84], [4.85, 0.93, 16.47], [3.23, 3.73, 16.47], [1.62, 0.93, 16.47], [-0.0, 3.73, 16.47], [4.85, 0.93, 18.44], [3.23, 3.73, 18.44], [1.62, 0.93, 18.44], [-0.0, 3.73, 18.44], [1.62, 4.66, 19.07], [3.23, 1.87, 19.07], [-1.62, 4.66, 19.07], [-0.0, 1.87, 19.07], [1.62, 4.66, 21.04], [3.23, 1.87, 21.04], [-1.62, 4.66, 21.04], [-0.0, 1.87, 21.04], [4.85, 0.93, 21.67], [3.23, 3.73, 21.67], [1.62, 0.93, 21.67], [-0.0, 3.73, 21.67], [4.85, 0.93, 23.64], [3.23, 3.73, 23.64], [1.62, 0.93, 23.64], [-0.0, 3.73, 23.64], [1.62, 4.66, 24.27], [3.23, 1.87, 24.27], [-1.62, 4.66, 24.27], [-0.0, 1.87, 24.27], [1.62, 4.67, 26.2], [3.24, 1.87, 26.23], [-1.61, 4.66, 26.23], [-0.0, 1.87, 26.23], [4.85, 0.89, 26.93], [3.2, 3.75, 26.92], [1.62, 0.93, 26.8], [0.04, 3.75, 26.93], [4.85, 0.96, 28.84], [3.25, 3.72, 28.84], [1.62, 0.94, 28.83], [-0.01, 3.73, 28.85], [3.26, 1.88, 29.2], [-1.62, 4.63, 29.2], [-0.02, 1.89, 29.2], [3.23, 3.75, 53.33], [-1.62, 4.68, 51.79], [3.23, 3.75, 50.25], [-1.62, 4.68, 47.2], [3.23, 3.75, 45.66], [-1.62, 4.68, 44.12], [3.22, 3.74, 41.03], [-1.62, 4.68, 39.48], [3.22, 3.74, 37.94], [-1.63, 4.68, 34.94], [3.21, 3.75, 33.41], [-1.63, 4.68, 31.89], [-0.0, 3.75, 53.33], [1.61, 4.68, 51.79], [-0.0, 3.75, 50.25], [1.61, 4.68, 47.2], [-0.0, 3.75, 45.66], [1.61, 4.68, 44.12], [-0.01, 3.74, 41.03], [1.61, 4.68, 39.48], [-0.01, 3.74, 37.94], [1.61, 4.68, 34.96], [0.01, 3.75, 33.4], [1.61, 4.68, 31.85], [4.84, 0.95, 53.33], [-0.0, 1.88, 51.79], [4.84, 0.95, 50.25], [-0.0, 1.88, 47.2], [4.85, 0.95, 45.66], [-0.0, 1.88, 44.12], [4.84, 0.95, 41.03], [-0.01, 1.88, 39.48], [4.84, 0.95, 37.94], [-0.01, 1.88, 34.94], [4.84, 0.93, 33.4], [-0.01, 1.88, 31.89], [1.61, 0.95, 53.33], [3.23, 1.88, 51.79], [1.61, 0.95, 50.25], [3.23, 1.88, 47.2], [1.61, 0.95, 45.66], [3.23, 1.88, 44.12], [1.61, 0.95, 41.03], [3.22, 1.88, 39.48], [1.61, 0.95, 37.94], [3.22, 1.88, 34.94], [1.61, 0.95, 33.41], [3.22, 1.88, 31.89]], "relaxed_positions_A": [[-1.61, 2.81, 7.15], [4.85, 1.05, 7.98], [3.32, 3.68, 7.99], [1.62, 0.94, 8.07], [-0.09, 3.69, 7.99], [1.62, 4.67, 8.39], [3.12, 1.81, 8.76], [-1.62, 4.8, 8.76], [0.11, 1.8, 8.76], [1.62, 4.66, 10.46], [3.23, 1.87, 10.71], [-1.62, 4.66, 10.71], [-0.01, 1.87, 10.7], [4.85, 0.89, 11.25], [3.19, 3.75, 11.26], [1.61, 0.93, 11.3], [0.04, 3.75, 11.26], [4.85, 0.93, 13.24], [3.23, 3.73, 13.24], [1.62, 0.93, 13.24], [0.0, 3.73, 13.24], [1.62, 4.66, 13.87], [3.23, 1.87, 13.87], [-1.62, 4.66, 13.87], [0.0, 1.87, 13.87], [1.62, 4.66, 15.84], [3.23, 1.87, 15.84], [-1.62, 4.66, 15.84], [0.0, 1.87, 15.84], [4.85, 0.93, 16.47], [3.23, 3.73, 16.47], [1.62, 0.93, 16.47], [0.0, 3.73, 16.47], [4.85, 0.93, 18.44], [3.23, 3.73, 18.44], [1.62, 0.93, 18.44], [0.0, 3.73, 18.44], [1.62, 4.66, 19.07], [3.23, 1.87, 19.07], [-1.62, 4.66, 19.07], [0.0, 1.87, 19.07], [1.62, 4.66, 21.04], [3.23, 1.87, 21.04], [-1.62, 4.66, 21.04], [0.0, 1.87, 21.04], [4.85, 0.93, 21.67], [3.23, 3.73, 21.67], [1.62, 0.93, 21.67], [0.0, 3.73, 21.67], [4.85, 0.93, 23.64], [3.23, 3.73, 23.64], [1.62, 0.93, 23.64], [0.0, 3.73, 23.64], [1.62, 4.66, 24.27], [3.23, 1.87, 24.27], [-1.62, 4.66, 24.27], [0.0, 1.87, 24.27], [1.62, 4.67, 26.21], [3.24, 1.87, 26.25], [-1.62, 4.66, 26.25], [-0.01, 1.87, 26.25], [4.85, 0.89, 26.92], [3.19, 3.76, 26.92], [1.62, 0.93, 26.79], [0.04, 3.76, 26.92], [4.85, 0.95, 28.85], [3.24, 3.73, 28.86], [1.62, 0.94, 28.83], [-0.01, 3.73, 28.85], [3.26, 1.89, 29.19], [-1.62, 4.64, 29.19], [-0.03, 1.89, 29.19], [3.23, 3.75, 53.34], [-1.62, 4.68, 51.8], [3.23, 3.75, 50.26], [-1.62, 4.68, 47.22], [3.23, 3.75, 45.67], [-1.62, 4.68, 44.13], [3.22, 3.74, 41.04], [-1.62, 4.68, 39.5], [3.23, 3.74, 37.95], [-1.62, 4.68, 34.85], [3.21, 3.75, 33.32], [-1.62, 4.68, 31.79], [-0.0, 3.75, 53.34], [1.61, 4.68, 51.8], [-0.0, 3.75, 50.26], [1.61, 4.68, 47.22], [-0.0, 3.75, 45.67], [1.61, 4.68, 44.13], [-0.01, 3.74, 41.04], [1.61, 4.68, 39.5], [-0.01, 3.74, 37.95], [1.61, 4.68, 34.86], [0.01, 3.75, 33.32], [1.61, 4.68, 31.75], [4.85, 0.95, 53.34], [-0.0, 1.88, 51.8], [4.84, 0.95, 50.26], [-0.0, 1.88, 47.22], [4.85, 0.95, 45.67], [-0.0, 1.88, 44.13], [4.84, 0.94, 41.04], [-0.01, 1.88, 39.5], [4.84, 0.94, 37.95], [-0.01, 1.88, 34.85], [4.84, 0.93, 33.32], [-0.01, 1.88, 31.79], [1.61, 0.95, 53.34], [3.23, 1.88, 51.8], [1.61, 0.95, 50.26], [3.23, 1.88, 47.22], [1.61, 0.95, 45.67], [3.23, 1.88, 44.13], [1.61, 0.94, 41.04], [3.23, 1.88, 39.5], [1.61, 0.94, 37.95], [3.23, 1.88, 34.85], [1.61, 0.94, 33.32], [3.22, 1.88, 31.79]], "largest_force_eV_per_A": 0.018}, "notes_on_the_results": {"warnings": ["The slab of ZnO carries a field, by which its levels are put 0.93 eV higher at the interface than in its middle. The values are less sure for that.", "Alone, the slab of ZnO has states deep in its gap, as a face that isn't fully reconstructed does. Its bare levels, the dipole and the work may therefore be far from a real surface's, and so may the line-up where the crystals hardly bond.", "The joined cell has next to no gap in r²SCAN, so the offsets depend on how the states there are filled.", "Alone, the slab of MoS₂ has rearranged, moving an atom of S by 1.9 Å. Its bare levels are that slab's, and the work is measured against it."]}, "run_times": ["structure search with the learned potential PET-MAD and D3 (120 atoms): 245 s on 16 vCPUs (AMD EPYC).", "r²SCAN+rVV10 potentials and edges of a bulk crystal in our DFT code, 2 runs (4 to 6 atoms): 4 to 5 s each on 16 vCPUs (AMD EPYC, Intel Xeon).", "HSE06 band edges of a bulk crystal in our DFT code, 2 runs (4 to 6 atoms): 6 to 13 s each on 16 vCPUs (AMD EPYC, Intel Xeon).", "r²SCAN+rVV10 relaxation of a slab in our DFT code, 5 runs (48 to 120 atoms): 50 to 855 s each on 16 vCPUs (AMD EPYC, Intel Xeon).", "r²SCAN+rVV10 single point of a slab in our DFT code, 5 runs (48 to 120 atoms): 16 to 132 s each on 16 vCPUs (AMD EPYC)."]}